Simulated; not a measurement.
{"property": "local vibrational modes of a defect", "host": "wurtzite AlN", "formula": "AlN", "defect": "Zr on a site of Al paired with an interstitial H", "symbol": "Zr_Al–H_i", "charge": "-1", "space_group_of_the_host": "P6_3mc", "series": ["Local modes of an interstitial H paired with another defect, in wurtzite AlN", "Local modes of Zr_Al–H_i in wurtzite AlN, by charge", "Local modes of Zr_Al–H_i(-1) across hosts"], "method": "Every value is calculated by DFT, and not measured, in the plane-wave PAW program VASP 6.6.1, and is in the meta-GGA r²SCAN unless it's under another method's name. The cell has 72 sites, on the lattice of r²SCAN in our DFT code, with one mean-value k-point, a cutoff of 500 eV and the PAW files Al, H_GW, N_GW_new and Zr_sv_GW. Its charge has a uniform background, and its forces no correction for that. Each run began with a rough one in PBEsol, from neutral atoms, whose mismatch in charge can set off a BRMIX warning there. The form and spin that it starts from were the lowest at this charge in HSE06, in a search of many sites, shapes and spins in our DFT code, on an earlier build, in which this charge is stable for some Fermi levels. That leaves out states whose carrier spreads into the host's bands. Such a search misses a lower form in about 4% of cases. r²SCAN relaxed that start, and moved the light atom (H#1) by ±0.02 Å along three axes. The other force constants began as the perfect supercell's in r²SCAN, with guessed springs for new bonds. Those that a local mode needs were then calculated, by further moves along it, until at least 95% of it lay along calculated moves. That analysis is by our own code. To compare methods, the screened hybrid HSE06 and the GGAs PBEsol and RPBE were each set to relax the defect in that cell, and to move it there along the highest of those modes, up to three (only the highest of a degenerate set), allowing for a small change in their shape. All keep that one lattice. Each method's own would change its values. There is no dispersion term, spin–orbit coupling, temperature or zero-point expansion of the lattice.", "lab_check": "For modes of H, r²SCAN passed a check against 43 measured lines, mostly stretches, in Si, Ge, III–V and II–VI compounds and oxides. Taking the anharmonic fundamental where one is given, it was 3.3% off on average and 12% at worst, and its changes between defects in one host were 15% off, with the right sign in all 61 that were over 3%. Ten of those stretches have only a harmonic value, which was 5% too high on average. With the same anharmonic shifts, HSE06 was about 4% off (mostly too high), PBEsol 6% (mostly too low) and RPBE 3%. Over both H and heavier atoms, 45 isotope shifts were 4.6% off. Most of the measured lines were read in abstracts, reviews and tables, and no mode in a gap of the host's bands was among them.", "known_error": "In 95 defects in oxides, nitrides and other crystals with wide gaps, a cell of about twice this size changed local modes by 0.5% on average and 2.6% at most, but for one that relaxed otherwise. A 2×2×2 k-mesh changed those of about 120 defects by 0.2% on average and 3% at most. Harder PAW files at 950 eV changed 115 defects' modes by 0.5% on average and 7% at most. Moving every atom changed three defects' by at most 0.2%. A mode near a band's edge can count as local in one cell and not in another, and one can be missed if it's weakly localised, above all in a gap, or if it lies mostly on a displaced neighbour. Under 1,000 cm⁻¹ HSE06's values, which come from its forces, are now and then rough. ", "definitions": "A local mode here lies outside the perfect crystal's phonon bands (over 1% above their top, or in a gap and 2.5% clear of them), and has at least 30% of its kinetic energy on the light atoms and their neighbours. The defect's other atoms may have modes of their own, which are given apart, and only where they were calculated and lie over 2% above the bands. The point group is that of the atoms within about 3 Å of the defect, to 0.05 Å. Modes that it makes degenerate are given as one, at their mean, since the cell's shape and its k-points can split them, and can lower the point group too. Wavenumbers are harmonic unless they're called anharmonic, and are for each element's commonest isotope. Whether a mode shows in infrared absorption or Raman scattering isn't calculated. A light atom's force constants and own wavenumbers are with every other atom held, along its three principal axes, and aren't lines of a spectrum. Its quartiles are those of the wavenumbers among which its kinetic energy along that axis is shared once all atoms move. Inside the host's bands these are rough, since they rest mostly on the perfect crystal's force constants, and are no sharp lines. A small v is a vacancy.", "structure_in_r²SCAN": {"shape": "One H lies between the sites, with 2 Al at 1.77 Å and 1 Zr at 1.86 Å. One Zr lies on a 4-fold site of Al, with 1 H at 1.86 Å and 5 N at 2.09 to 2.81 Å. Those two atoms are 1.86 Å apart.", "point_group": "Cs", "atoms_Å": {"H#1": "0.000 0.000 0.000", "Al#2": "-0.004 1.690 -0.521", "Al#3": "1.469 -0.844 -0.520", "Zr#4": "-1.476 -0.858 -0.729"}, "largest_force_left_eV/Å": 0.005}, "electrons_in_r²SCAN": {"net_spin_μB": 1, "moments_in_the_atoms'_spheres_μB": {"Zr#4": 0.39}, "least_gap_within_one_spin_at_the_k_point_eV": 0.84, "energies_of_other_net_spins_above_it_unrelaxed_eV": {"3 μB": 4.07}}, "top_of_the_host's_phonon_bands_in_r²SCAN": "898 cm⁻¹, from the force constants of a perfect cell of 160 sites. Those lack the long-range field of the longest longitudinal optical waves, which may lie higher, or in a gap. Without that field a gap among the optical bands can also close, and a mode in it then isn't listed.", "local_modes": [{"r²SCAN_wavenumber_cm⁻¹": 1877, "degeneracy": 1, "lies": "109% above the host's phonon bands", "motion": "It mainly stretches Zr#4–H#1.", "shares_of_its_kinetic_energy": {"H#1": 0.99}, "moves_for_a_longest_of_1": {"H#1": "0.84 0.50 0.21"}, "changes_of_bonds_with_those_moves": {"H#1–Al#2": -0.42, "H#1–Al#3": -0.4, "H#1–Zr#4": 0.99}, "direction_of_H#1's_move": "78° from the c axis", "isotopes_in_r²SCAN": [{"change": "D in place of H at H#1", "wavenumber_cm⁻¹": 1337, "shift_cm⁻¹": -539.6, "ratio_of_H's_to_D's": 1.404}], "by_method_cm⁻¹": {"r²SCAN": 1877, "HSE06": 1877, "PBEsol": 1820, "RPBE": 1828}, "methods'_range_as_%_of_their_mean": 3.1}, {"r²SCAN_wavenumber_cm⁻¹": 1530, "degeneracy": 1, "lies": "70% above the host's phonon bands", "shares_of_its_kinetic_energy": {"H#1": 0.97}, "moves_for_a_longest_of_1": {"H#1": "-0.51 0.86 0.00"}, "changes_of_bonds_with_those_moves": {"H#1–Al#2": -0.83, "H#1–Al#3": 0.84}, "direction_of_H#1's_move": "90° from the c axis", "isotopes_in_r²SCAN": [{"change": "D in place of H at H#1", "wavenumber_cm⁻¹": 1100, "shift_cm⁻¹": -429.1, "ratio_of_H's_to_D's": 1.39}], "by_method_cm⁻¹": {"r²SCAN": 1530, "HSE06": 1526, "PBEsol": 1483, "RPBE": 1495}, "methods'_range_as_%_of_their_mean": 3.1}, {"r²SCAN_wavenumber_cm⁻¹": 1235, "degeneracy": 1, "lies": "37% above the host's phonon bands", "shares_of_its_kinetic_energy": {"H#1": 0.95}, "moves_for_a_longest_of_1": {"H#1": "-0.18 -0.10 0.98"}, "changes_of_bonds_with_those_moves": {"H#1–Al#2": 0.4, "H#1–Al#3": 0.39, "H#1–Zr#4": 0.2}, "direction_of_H#1's_move": "12° from the c axis", "isotopes_in_r²SCAN": [{"change": "D in place of H at H#1", "wavenumber_cm⁻¹": 913, "shift_cm⁻¹": -321.4, "ratio_of_H's_to_D's": 1.352}], "by_method_cm⁻¹": {"r²SCAN": 1235, "HSE06": 1225, "PBEsol": 1199, "RPBE": 1215}, "methods'_range_as_%_of_their_mean": 2.9}], "light_atoms_in_r²SCAN": [{"atom": "H#1", "neighbours_Å": {"Al#2": 1.769, "Al#3": 1.772, "Zr#4": 1.857}, "principal_axes": [{"axis": "-0.84 -0.50 -0.21", "force_constant_eV/Å²": 12.9, "own_wavenumber_cm⁻¹": 1866, "quartiles_cm⁻¹": [1880, 1880, 1880]}, {"axis": "-0.51 0.86 0.00", "force_constant_eV/Å²": 8.47, "own_wavenumber_cm⁻¹": 1512, "quartiles_cm⁻¹": [1530, 1530, 1530]}, {"axis": "-0.18 -0.11 0.98", "force_constant_eV/Å²": 5.43, "own_wavenumber_cm⁻¹": 1211, "quartiles_cm⁻¹": [1230, 1230, 1230]}], "harmonic_zero_point_energy_saved_by_D_meV": 83}], "bonds_by_method_Å": {"mean from H#1 to Al#2 and Al#3": {"r²SCAN": 1.77, "HSE06": 1.779, "PBEsol": 1.786, "RPBE": 1.781}}, "host_crystal": {"primitive_cell_Å": ["3.1071 0.0000 0.0000", "-1.5536 2.6908 0.0000", "0.0000 0.0000 4.9789"], "supercell_matrices": {"72 sites": [[-3, -1, -1], [3, 1, -1], [0, -3, 1]]}}, "run_times": ["r²SCAN relaxation, force constants and local modes, in VASP, in the small cell (73 atoms): 1,753 s on 16 vCPUs (AMD EPYC).", "HSE06 relaxation and displacements, in VASP, in the small cell (73 atoms): 1,262 s on 32 vCPUs (Intel Xeon).", "PBEsol relaxation and displacements, in VASP, in the small cell (73 atoms): 528 s on 16 vCPUs (Intel Xeon).", "RPBE relaxation and displacements, in VASP, in the small cell (73 atoms): 491 s on 16 vCPUs (AMD EPYC).", "r²SCAN single point at another spin, in VASP, in the small cell (73 atoms): 115 s on 16 vCPUs (Intel Xeon)."]}